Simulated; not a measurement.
{"reaction": "SiH(CH3)3 + SiH2 → CH3Si(CH3)2SiH3", "what": "Insertion in the gas: SiH2 inserts into the Si–H bond.", "about": "One reaction of two uncharged molecules in the gas. The first is a precursor for atomic layer or chemical vapour deposition, a fragment of one or the product of its earlier exchanges, and the other a co-reactant, etchant, by-product or radical that it may meet. Such reactions run where doses overlap, and are only analogues of those on a surface. The reaction was listed by rule, so the same pair may react faster in another way, and its molecules may never have been made. Each is taken as a monomer, though some, such as BH3 and many of Al's, dimerise. Formulas show which atoms are joined, and no multiple bonds.", "method": {"program": "PySCF 2.15.1, in Gaussian basis sets with density fitting. Elements beyond Kr have scalar-relativistic core potentials, and lighter ones no relativity.", "search": "The learned potential OrbMol-v2 searched each molecule's shapes, conformers and spins. It sought the path from random guesses with the bonds half made, and by drawing the free molecules together, and followed each saddle down on both sides. Isomers of one complex are taken to interconvert freely.", "structures": "The lowest few forms of each molecule and the lowest path's saddles were relaxed in ωB97X-D3(BJ), in def2-TZVP with def2-SVP on C and H. So were that path's intermediates, and the reactants' complex and the deepest one where the potential binds them by over 34 kJ/mol, in one whole spin. That functional also gave the harmonic vibrations (by finite differences), the dipoles, the Mayer bond orders and the Hirshfeld charges, whose free atoms are spherical, spin-restricted Hartree–Fock ones.", "energies": "Single points on those structures in def2-TZVPD, with no counterpoise correction. ωB97M-V is the main method, and each molecule has the spin that is lowest in it. Open shells are unrestricted, and so is a singlet saddle, pair's complex or molecule with a partly filled d shell, where ωB97X-D3(BJ) finds that lower. Those states were tested for stability only in that functional, from which the others start. The d⁰ molecules of Cr, Ru and Os were tested too, unless a doubt says otherwise, but are taken as open shells only where all four functionals prefer that by 8 kJ/mol or more, since exact exchange favours it. Other singlet molecules are restricted and untested. r²SCAN has no exact exchange, and usually puts barriers too low. Spin–orbit coupling is left out, but for the levels of free O, OH and halogen atoms, which are from separate first-order PBE0 runs in our DFT code.", "CCSD(T)": "On restricted Hartree–Fock orbitals with a frozen core, in def2-TZVPP, plus MP2's change on going to def2-QZVPP. It isn't extrapolated to a complete basis. Transition metals' outer s and p shells, and the d shells of Ga to Br and In to I, are correlated in these valence bases with no counterpoise correction, which overbinds their saddles and complexes (by up to 26 kJ/mol, or 39%, in a few tests in MP2).", "thermal_terms": "Ideal gases at 1 bar, of rigid rotors with unscaled harmonic vibrations, each in one conformer. The entropy of modes under about 100 cm⁻¹ is damped by Grimme's formula. All the methods share these terms.", "rates": "Transition-state theory from the free reactants over each saddle, with Eckart's tunnelling. That is in series with their meeting, as hard spheres 5 Å across, and with the products' parting, by detailed balance with such a meeting (or for a single product, with its falling apart at kT/h). They're forward rates, in the limit of high pressure, with any complex in a steady state. An error of 10 kJ/mol changes one eightfold at 300 °C. The shared entropies' error can be tenfold too, and isn't in the spread."}, "known_errors": ["Against measurements on small molecules, ωB97M-V missed three of our five marks. Its reaction enthalpies are off by 7 kJ/mol on average (8%) in 27 cases with no transition metal, which passed, and by 20 (24%) in 14 with one, which missed. Its 16 rates of abstraction are off threefold on average, which passed. Its 12 other rates are off twentyfold, and their changes between like cases by 106%, which missed. The worst are its only two of transition metals: Ti(NMe2)4 with NH3 is ten million times too slow, for no known reason, and Fe(CO)4 with H2, which changes spin, 20,000 times too fast. Its 20 activation energies are off by 7 kJ/mol (42%), which missed. In that order CCSD(T), which lacks that Ti case, is off by 6%, 16%, elevenfold, eightfold and 21%. Four more cases have no calculated rate. Nearly all the rates are of silanes and germanes, and none is of Mo, W, Ru, Rh or Ir, nor of an exchange between centres, a silylation, an addition to an oxo or a transfer of O.", "In 47 random cases with a rate, most of them small, a separate search from other random starts gave one over ten times higher in 1 (2%), by 300,000 times, and over ten times lower in 2.", "DFT refines only the potential's lowest saddle for a stage, unless that fails. "], "molecules": {"SiH(CH3)3": {"spin": "singlet", "reacting_bonds": ["Si–H 1.49 Å, order 0.94"], "charges_e": ["Si +0.36"], "dipole_D": 0.64, "symmetry_number": 3}, "SiH2": {"spin": "singlet", "dipole_D": 0.27, "symmetry_number": 2}, "CH3Si(CH3)2SiH3": {"spin": "singlet", "reacting_bonds": ["Si–Si 2.33 Å, order 0.93", "Si–H 1.49 Å, order 0.95"], "charges_e": ["Si +0.29", "Si +0.17"], "dipole_D": 1.33, "symmetry_number": 3}}, "the_parted_bond_in_the_product": "Si–H 3.19 Å, order 0.00", "reaction_enthalpy_at_298_K_kJ_mol": {"ωB97M-V": -215.0, "PW6B95-D3(BJ)": -229.4, "PBE0-D3(BJ)": -244.7, "r²SCAN-D4": -247.3, "CCSD(T)": -220.4, "range": "32.3 kJ/mol, 14% of their mean size", "signs": "agree"}, "of_which_zero_point_kJ_mol": 13.4, "reaction_entropy_at_298_K_J_mol_K": -148.0, "ωB97M-V_reaction_free_energy_at_1_bar_kJ_mol": {"100 °C": -159.4, "200 °C": -144.2, "300 °C": -129.2, "400 °C": -114.3}, "paths": [{"whole_spin": "singlet", "tries": 128, "path": "The lowest found. A lower one may exist.", "stages": [{"saddle_between": "the reactants' complex and the product, by descents in DFT", "imaginary_mode_cm-1": "190i", "enthalpy_over_the_free_reactants_at_298_K_kJ_mol": {"ωB97M-V": -60.4, "PW6B95-D3(BJ)": -76.0, "PBE0-D3(BJ)": -88.9, "r²SCAN-D4": -93.7, "CCSD(T)": -57.1, "range": "36.6 kJ/mol, 49% of their mean size", "signs": "agree"}, "of_which_zero_point_kJ_mol": 9.1, "entropy_at_298_K_J_mol_K": -150.5, "parting": ["Si–H 1.70 Å, order 0.41"], "forming": ["Si–Si 2.46 Å, order 0.66", "Si–H 1.64 Å, order 0.53"], "charge_on_the_first_reactants_atoms_e": 0.15, "structure_Å": "C 0.00 0.00 0.00; H -0.78 -0.71 -0.31; H -0.43 0.74 0.69; H 0.77 -0.57 0.54; Si 0.74 0.83 -1.50; H 2.42 1.04 -1.49; C 1.04 -0.49 -2.80; H 1.67 -1.30 -2.42; H 0.07 -0.92 -3.11; H 1.52 -0.06 -3.70; C -0.27 2.19 -2.27; H -1.09 1.76 -2.87; H 0.35 2.80 -2.95; H -0.70 2.86 -1.51; Si 2.41 2.23 -0.35; H 3.24 2.99 -1.35; H 3.43 1.37 0.34"}], "lowest_complexes_found": [{"what": "the reactants' complex", "enthalpy_over_the_free_reactants_at_298_K_kJ_mol": {"ωB97M-V": -65.1, "PW6B95-D3(BJ)": -77.6, "PBE0-D3(BJ)": -85.6, "r²SCAN-D4": -88.2, "range": "23.1 kJ/mol, 29% of their mean size", "signs": "agree"}, "entropy_at_298_K_J_mol_K": -133.1, "parting": ["Si–H 1.60 Å, order 0.51"], "forming": ["Si–Si 2.80 Å, order 0.38", "Si–H 1.65 Å, order 0.43"], "charge_on_the_first_reactants_atoms_e": 0.18}]}], "rates": {"°C": [100, 200, 300, 400], "log10_rate_constant_cm3_per_molecule_and_s": {"ωB97M-V": [-9.3, -9.3, -9.3, -9.5], "PW6B95-D3(BJ)": [-9.3, -9.3, -9.2, -9.2], "PBE0-D3(BJ)": [-9.3, -9.3, -9.2, -9.2], "r²SCAN-D4": [-9.3, -9.3, -9.2, -9.2], "CCSD(T)": [-9.3, -9.3, -9.4, -9.6], "range": [0.0, 0.0, 0.2, 0.4]}, "ωB97M-V_log10_chance_per_collision": [0.0, 0.0, -0.1, -0.3], "ωB97M-V_limited_at_300_°C_by": "the reactants' meeting, so this is only a ceiling, and the need to line up can make the real rate far lower", "ωB97M-V_tunnelling_factor_at_the_highest_saddle": [1.0, 1.0, 1.0, 1.0]}, "doubts": ["A single product has to lose its energy in collisions, so at a reactor's low pressure the rate can be far lower, or the product may fall apart in another way.", "Some of these results are doubtful; see the notes after them."], "notes_on_the_results": {"doubts": ["DFT didn't confirm the potential's lowest saddle for a stage of the singlet path, so the one given is from its next, which was up to 39 kJ/mol higher.", "Its highest saddle lies below the free reactants in electronic energy, where transition-state theory overstates the rate. No barrier was sought on the way into the complex before it."]}, "run_times": ["search over shapes, conformers and spins, with the learned potential OrbMol-v2, 3 runs (3 to 17 atoms): 13 to 28 s each on 4 vCPUs (AMD EPYC, Intel Xeon).", "ωB97X-D3(BJ) relaxations and vibrations, and single points in four functionals, in PySCF, 2 runs (3 to 14 atoms): 13 to 213 s each on 4 vCPUs (AMD EPYC).", "ωB97X-D3(BJ) relaxations and vibrations, and single points in four functionals, in PySCF (17 atoms): 369 s on 8 vCPUs (AMD EPYC).", "search for a reaction's path, with the learned potential OrbMol-v2, 2 runs (17 atoms): 156 to 167 s each on 16 vCPUs (Intel Xeon).", "ωB97X-D3(BJ) saddle search and vibrations, and single points in four functionals, in PySCF (17 atoms): 1,334 s on 8 vCPUs (Intel Xeon).", "ωB97X-D3(BJ) descents from a saddle, in PySCF (17 atoms): 521 s on 8 vCPUs (Intel Xeon).", "ωB97X-D3(BJ) relaxation of a complex, its vibrations, and single points in four functionals, in PySCF (17 atoms): 352 s on 8 vCPUs (Intel Xeon).", "CCSD(T) in a triple-zeta basis, and MP2 in that and a quadruple-zeta one, in PySCF, 2 runs (17 atoms): 1,156 to 1,404 s each on 16 vCPUs (AMD EPYC).", "CCSD(T) in a triple-zeta basis, and MP2 in that and a quadruple-zeta one, in PySCF (14 atoms): 525 s on 8 vCPUs (Intel Xeon).", "CCSD(T) in a triple-zeta basis, and MP2 in that and a quadruple-zeta one, in PySCF (3 atoms): 7 s on 4 vCPUs (AMD EPYC)."]}